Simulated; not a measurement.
{"material": "amorphous Y₄₃Si₃₇Al₁₃Ti₇ oxide", "family": "silicate, aluminate and oxynitride glasses", "design": {"Al": 13, "Mg": 0, "Sr": 0, "La": 0, "Y": 43, "Sc": 0, "Ta": 0, "Ti": 7, "nitrogen": 0}, "nominal_atomic_percent": {"Y": 15.81, "Si": 13.6, "Al": 4.78, "Ti": 2.57, "O": 63.23}, "method": "One small cell of this glass, which a learned potential quenched from the melt. r²SCAN in the DFT code relaxed the atoms without spin, in a cell whose volume the potential had set, and HSE06 was run on the result. A gap lies between a cell's highest filled and lowest empty levels at Γ, so tail and defect states count. The formation energy is from the elements' crystals and O₂ and N₂ molecules, with no correction. The quench is many orders of magnitude faster than any real melt's, and the glass has no hydrogen or pores, so a deposited film may be denser or lighter. This composition may crystallise or unmix when it is really melted.", "check_against_measurements": "None of these values has been checked against measurements.", "atoms_in_the_cell": {"Al": 4, "O": 48, "Si": 10, "Ti": 2, "Y": 12}, "shows_crystalline_order": false, "formation_energy_ev_per_atom": -3.349, "r2scan_gap_ev": 3.646, "hse06_gap_ev": 4.982, "relaxation": {"converged": true, "steps": 6, "energy_change_ev": -0.113, "largest_force_left_ev_per_angstrom": 0.047}, "structure_from_the_learned_potential": {"cubic_cell_side_angstrom": 10.042, "positions_angstrom": {"Al": [[2.212, 8.973, 9.254], [5.241, 4.799, 4.423], [6.88, 1.507, 9.992], [3.054, 4.32, 2.29]], "O": [[5.981, 0.262, 0.933], [3.936, 1.482, 4.351], [2.908, 4.265, 0.504], [6.273, 7.99, 9.7], [1.256, 6.632, 5.376], [2.205, 2.943, 3.071], [8.353, 4.83, 7.185], [6.76, 2.697, 6.871], [9.806, 0.619, 1.792], [9.782, 7.515, 1.999], [1.275, 0.419, 9.596], [7.459, 4.812, 9.898], [4.161, 2.06, 1.773], [2.341, 8.296, 7.646], [5.786, 2.837, 9.282], [2.459, 0.138, 2.535], [4.764, 7.658, 6.881], [4.188, 8.448, 4.327], [8.417, 7.577, 4.34], [9.575, 9.096, 6.852], [8.6, 0.884, 9.605], [1.774, 7.75, 0.459], [6.439, 0.57, 8.412], [0.892, 4.077, 5.305], [4.686, 4.963, 2.685], [9.594, 5.357, 3.581], [4.643, 7.916, 1.529], [0.289, 5.411, 0.581], [9.462, 7.552, 9.267], [2.096, 5.64, 3.104], [1.732, 0.647, 6.123], [7.271, 2.508, 1.36], [3.87, 9.592, 9.635], [1.311, 5.59, 8.134], [9.354, 1.663, 6.365], [6.024, 0.206, 5.884], [3.809, 4.609, 5.496], [8.953, 2.426, 3.457], [4.271, 1.512, 7.231], [0.25, 2.805, 0.233], [6.068, 6.175, 5.215], [7.55, 0.181, 3.378], [9.986, 0.05, 4.361], [7.399, 7.485, 7.001], [7.573, 6.059, 2.235], [5.648, 5.466, 7.873], [6.483, 3.561, 4.274], [2.312, 3.107, 8.211]], "Si": [[0.015, 1.164, 0.275], [5.906, 1.329, 7.068], [9.079, 0.802, 3.243], [5.193, 8.984, 0.394], [8.788, 6.742, 3.056], [6.026, 6.649, 6.8], [1.051, 5.369, 4.345], [0.118, 0.327, 5.989], [0.283, 7.042, 0.504], [3.083, 1.549, 2.933]], "Ti": [[6.936, 4.165, 8.281], [1.436, 4.237, 9.402]], "Y": [[5.887, 6.022, 0.91], [6.082, 1.83, 3.018], [9.662, 6.782, 7.017], [7.966, 9.035, 8.504], [8.786, 3.979, 1.615], [6.498, 8.55, 4.586], [3.642, 9.548, 6.138], [2.979, 6.277, 6.877], [2.8, 8.076, 2.726], [8.48, 3.363, 5.463], [3.764, 2.017, 9.521], [2.6, 2.743, 5.929]]}}, "structure_relaxed_by_dft": {"cubic_cell_side_angstrom": 10.042, "positions_angstrom": {"Al": [[2.187, 8.958, 9.252], [5.24, 4.813, 4.421], [6.878, 1.51, 9.985], [3.043, 4.325, 2.312]], "O": [[5.962, 0.265, 0.901], [3.943, 1.486, 4.351], [2.893, 4.236, 0.515], [6.252, 7.982, 9.673], [1.238, 6.614, 5.393], [2.227, 2.942, 3.112], [8.344, 4.849, 7.193], [6.776, 2.725, 6.887], [9.787, 0.599, 1.779], [9.782, 7.495, 2.005], [1.248, 0.396, 9.591], [7.471, 4.805, 9.884], [4.161, 2.07, 1.776], [2.311, 8.27, 7.647], [5.79, 2.856, 9.284], [2.471, 0.147, 2.545], [4.758, 7.671, 6.891], [4.203, 8.48, 4.327], [8.415, 7.588, 4.328], [9.591, 9.081, 6.846], [8.601, 0.902, 9.577], [1.777, 7.729, 0.462], [6.433, 0.57, 8.401], [0.886, 4.057, 5.309], [4.677, 4.989, 2.675], [9.574, 5.352, 3.609], [4.644, 7.926, 1.508], [0.289, 5.39, 0.585], [9.458, 7.551, 9.29], [2.084, 5.634, 3.129], [1.736, 0.612, 6.088], [7.299, 2.495, 1.35], [3.851, 9.587, 9.611], [1.321, 5.575, 8.16], [9.353, 1.636, 6.367], [6.034, 0.248, 5.872], [3.809, 4.608, 5.496], [8.947, 2.405, 3.463], [4.289, 1.54, 7.228], [0.258, 2.789, 0.26], [6.052, 6.199, 5.218], [7.536, 0.17, 3.358], [9.966, 0.035, 4.353], [7.39, 7.511, 6.983], [7.569, 6.057, 2.242], [5.643, 5.483, 7.868], [6.489, 3.581, 4.261], [2.284, 3.08, 8.238]], "Si": [[0.005, 1.147, 0.27], [5.922, 1.354, 7.067], [9.069, 0.787, 3.231], [5.181, 8.989, 0.363], [8.79, 6.738, 3.067], [6.021, 6.673, 6.79], [1.042, 5.352, 4.358], [0.122, 0.308, 5.973], [0.291, 7.019, 0.513], [3.102, 1.559, 2.937]], "Ti": [[6.935, 4.198, 8.269], [1.434, 4.205, 9.41]], "Y": [[5.916, 6.041, 0.897], [6.089, 1.856, 3.016], [9.668, 6.774, 7.053], [7.984, 9.055, 8.492], [8.802, 3.958, 1.635], [6.519, 8.583, 4.605], [3.668, 9.566, 6.154], [2.963, 6.274, 6.872], [2.819, 8.11, 2.736], [8.509, 3.347, 5.467], [3.788, 2.023, 9.53], [2.617, 2.73, 5.893]]}}, "run_times": ["a learned potential's quench at 7 K/ps in LAMMPS, 4 melts to a run, 4 runs (397 to 400 atoms): 4,037 to 4,816 s each on 4 vCPUs (AMD EPYC).", "a learned potential's quench of 6 small cells in LAMMPS (79 atoms): 176 s on 4 vCPUs (AMD EPYC).", "r²SCAN relaxation, 6 runs (76 to 79 atoms): 19 to 79 s each on 16 vCPUs (AMD EPYC, Intel Xeon).", "r²SCAN single point, 6 runs (76 to 79 atoms): 5 to 10 s each on 16 vCPUs (AMD EPYC, Intel Xeon).", "HSE06 single point, 6 runs (76 to 79 atoms): 15 to 57 s each on 16 vCPUs (AMD EPYC, Intel Xeon)."]}